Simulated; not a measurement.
{"series": "Adsorption of HF on F-ended (0001) faces of semiconductors", "what_changes": "the compound", "about": "These values are gathered from the members' own records, and the series may have further members that aren't given here. A pair of members is compared in the methods that have both. The methods disagree on it if two put it in opposite orders, each by more than any stated margin, and it's otherwise too close to tell if one is within that margin. Signs are counted likewise. A percentage is null where the mean size is within the margin. Agreement between methods doesn't show that they're right.", "quantities": [{"quantity": "adsorption energy, in eV", "methods_and_checks": ["Plane-wave PAW DFT, with one adsorbate in a periodic slab's cell. A learned potential proposed the poses, r²SCAN+rVV10 relaxed the best, and the other functionals took its lowest structure, which they relaxed again on metals and left as it was elsewhere, so another form may be lower in them. Each value is for the lowest structure found in which the adsorbate stays whole, counted from the clean slab and the free adsorbate, and is negative for binding. A member that reacted in every start, or in effect in its lowest structure, is missing. Reactions weren't searched for and no barrier was calculated, so a member with no remark on a lower product may be only metastable too. Members can also differ in their cell, as each one's coverage shows, and unlike surfaces in their slab's thickness and in how fully they're ended."], "members": [{"member": "AlN(0001), with three F for every four top Al atoms", "note": "1.0 per nm²; F bonded to the surface's Al at 1.77 Å, hydrogen-bonded, with 1 F–H bond much stretched, with 3 Al–F bonds of the slab opened; its class is unchecked against measurements; its own record has a doubt", "r²SCAN+rVV10": -1.7, "rev-vdW-DF2": -1.41, "RPBE-D3": -1.31, "HSE06-D3": -1.58, "ωB97M-V": -1.48}, {"member": "GaN(0001), with three F for every four top Ga atoms", "note": "1.0 per nm²; F bonded to the surface's Ga at 1.89 Å, hydrogen-bonded, with 1 F–H bond much stretched, with 2 Ga–F bonds of the slab opened; its class is unchecked against measurements; its own record has a doubt", "r²SCAN+rVV10": -1.31, "rev-vdW-DF2": -1.05, "RPBE-D3": -0.86, "HSE06-D3": -1.16, "ωB97M-V": -1.17}, {"member": "fluorinated wurtzite ZnO(0001), with 5.6 bridging F per nm²", "note": "0.9 per nm²; F bonded to the surface's Zn at 2.03 Å, hydrogen-bonded, with 1 Zn–F bond of the slab opened; its class is unchecked against measurements", "r²SCAN+rVV10": -1.01, "rev-vdW-DF2": -0.88, "RPBE-D3": -0.83, "HSE06-D3": -0.93, "ωB97M-V": -0.9}], "agreement": {"margin": 0.05, "all methods": {"on_each_member's_sign": {"agree": 3, "disagree": 0}, "on_each_pair's_order": {"agree": 2, "disagree": 0, "too_close_to_tell": 1}}, "rev-vdW-DF2 against r²SCAN+rVV10": {"on_each_member's_sign": {"agree": 3, "disagree": 0}, "on_each_pair's_order": {"agree": 3, "disagree": 0}, "mean_difference": 0.227, "mean_absolute_difference_as_percent_of_the_mean_size": 16.9, "mean_absolute_difference_in_changes_between_members_as_percent_of_their_mean_size": 23.2}, "RPBE-D3 against r²SCAN+rVV10": {"on_each_member's_sign": {"agree": 3, "disagree": 0}, "on_each_pair's_order": {"agree": 2, "disagree": 0, "too_close_to_tell": 1}, "mean_difference": 0.34, "mean_absolute_difference_as_percent_of_the_mean_size": 25.4, "mean_absolute_difference_in_changes_between_members_as_percent_of_their_mean_size": 39.1}, "HSE06-D3 against r²SCAN+rVV10": {"on_each_member's_sign": {"agree": 3, "disagree": 0}, "on_each_pair's_order": {"agree": 3, "disagree": 0}, "mean_difference": 0.117, "mean_absolute_difference_as_percent_of_the_mean_size": 8.7, "mean_absolute_difference_in_changes_between_members_as_percent_of_their_mean_size": 10.1}, "ωB97M-V against r²SCAN+rVV10": {"on_each_member's_sign": {"agree": 3, "disagree": 0}, "on_each_pair's_order": {"agree": 3, "disagree": 0}, "mean_difference": 0.157, "mean_absolute_difference_as_percent_of_the_mean_size": 11.7, "mean_absolute_difference_in_changes_between_members_as_percent_of_their_mean_size": 15.9}}}]}